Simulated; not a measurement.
{"series": "Local modes of B_Si–H_i(0) across hosts", "what_changes": "the host", "about": "These values are gathered from the members' own records, and the series may have further members that aren't given here. A pair of members is compared in the methods that have both. The methods disagree on it if two put it in opposite orders, each by more than any stated margin, and it's otherwise too close to tell if one is within that margin. Signs are counted likewise. A percentage is null where the mean size is within the margin. Agreement between methods doesn't show that they're right.", "quantities": [{"quantity": "the harmonic wavenumber of the highest local vibrational mode of the defect's light atoms and their neighbours, in cm⁻¹", "methods_and_checks": ["Plane-wave PAW DFT in VASP, by finite displacements, in cells of 64 to 224 sites. Each method relaxes the defect itself, on one fixed lattice. A mode counts as local only outside the host's phonon bands, so a defect with none may still vibrate faster than one whose mode lies in a gap between them. Another method's value is for the mode that is highest in r²SCAN, though it may not be that method's own highest. It's r²SCAN's value times their ratio, which may be from a smaller cell or fewer k-points. A small v is a vacancy. For modes of H, r²SCAN passed a check against 43 measured lines, mostly stretches, in Si, Ge, III–V and II–VI compounds and oxides. Taking the anharmonic fundamental where one is given, it was 3.3% off on average and 12% at worst, and its changes between defects in one host were 15% off, with the right sign in all 61 that were over 3%. Ten of those stretches have only a harmonic value, which was 5% too high on average. With the same anharmonic shifts, HSE06 was about 4% off (mostly too high), PBEsol 6% (mostly too low) and RPBE 3%."], "members": [{"member": "3C-SiC", "note": "In r²SCAN it lies 220% above the host's phonon bands. The light atom with the largest share is H (94%), which is nearest to C at 1.09 Å.", "r²SCAN": 3088.0, "HSE06": 3169.0, "PBEsol": 3015.0, "RPBE": 3047.0}, {"member": "4H-SiC", "note": "In r²SCAN it lies 220% above the host's phonon bands. The light atom with the largest share is H (94%), which is nearest to C at 1.09 Å.", "r²SCAN": 3065.0, "HSE06": 3142.0, "PBEsol": 2986.0, "RPBE": 3020.0}, {"member": "hafnon, HfSiO₄", "note": "In r²SCAN it lies 226% above the host's phonon bands. The light atom with the largest share is H (94%), which is nearest to O at 0.97 Å and Hf at 2.54 Å.", "r²SCAN": 3646.0, "HSE06": 3716.0, "PBEsol": 3407.0}, {"member": "orthorhombic Si₂N₂O", "note": "In r²SCAN it lies 214% above the host's phonon bands. The light atom with the largest share is H (94%), which is nearest to O at 0.96 Å.", "r²SCAN": 3796.0, "HSE06": 3867.0, "PBEsol": 3667.0, "RPBE": 3724.0}, {"member": "silicon", "note": "In r²SCAN it lies 284% above the host's phonon bands. The light atom with the largest share is H (98%), which is nearest to B at 1.34 Å and Si at 1.61 Å.", "r²SCAN": 1996.0, "HSE06": 2042.0, "PBEsol": 1988.0, "RPBE": 1998.0}, {"member": "α-quartz SiO₂", "note": "In r²SCAN it lies 203% above the host's phonon bands. The light atom with the largest share is H (94%), which is nearest to O at 0.97 Å.", "r²SCAN": 3719.0, "HSE06": 3783.0, "PBEsol": 3543.0, "RPBE": 3653.0}, {"member": "β-Si₃N₄", "note": "In r²SCAN it lies 214% above the host's phonon bands. The light atom with the largest share is H (94%), which is nearest to N at 1.01 Å.", "r²SCAN": 3516.0, "HSE06": 3550.0, "RPBE": 3224.0}], "agreement": {"margin": 10.0, "all methods": {"on_each_member's_sign": {"agree": 7, "disagree": 0}, "on_each_pair's_order": {"agree": 21, "disagree": 0}}, "HSE06 against r²SCAN": {"on_each_member's_sign": {"agree": 7, "disagree": 0}, "on_each_pair's_order": {"agree": 21, "disagree": 0}, "mean_difference": 63.3, "mean_absolute_difference_as_percent_of_the_mean_size": 1.9, "mean_absolute_difference_in_changes_between_members_as_percent_of_their_mean_size": 2.9}, "PBEsol against r²SCAN": {"on_each_member's_sign": {"agree": 6, "disagree": 0}, "on_each_pair's_order": {"agree": 15, "disagree": 0}, "mean_difference": -117.0, "mean_absolute_difference_as_percent_of_the_mean_size": 3.6, "mean_absolute_difference_in_changes_between_members_as_percent_of_their_mean_size": 13.1}, "RPBE against r²SCAN": {"on_each_member's_sign": {"agree": 6, "disagree": 0}, "on_each_pair's_order": {"agree": 15, "disagree": 0}, "mean_difference": -85.7, "mean_absolute_difference_as_percent_of_the_mean_size": 2.7, "mean_absolute_difference_in_changes_between_members_as_percent_of_their_mean_size": 13.9}}}]}